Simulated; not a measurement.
{"property": "how strain changes a point defect's energies", "host": "quartz-type GeO2", "formula": "GeO2", "defect": "Y on a site of Ge paired with an interstitial H", "symbol": "Y_Ge–H_i", "method": "Plane-wave PAW DFT, in a supercell of 126 sites with one k-point away from Γ, Gaussian smearing of 0.01 eV and no symmetry, at 0 K and without vibrations, dispersion or spin–orbit coupling. Each charge starts from its own lowest site, structure and spin, which a search of many sites, rebonded shapes and random moves had found in r²SCAN and HSE06, without strain and with an older build. HSE06 relaxed the atoms to 0.005 eV/Å without strain, and to 0.01 at each strain of the series. DD-r²SCAN and r²SCAN each moved the atoms again, without strain. Each method has its own lattice and elastic constants, and its cutoff's middle is 510 eV in HSE06, 570 eV in DD-r²SCAN and 570 eV in r²SCAN. DD-r²SCAN is a dielectric-dependent global hybrid on r²SCAN, whose 33.9% of exact exchange is the inverse of r²SCAN's optical permittivity. Each relaxed cell was searched for lower electronic states. A strained one starts from the unstrained structure and magnetic order, so another form may come lower under strain. Dipoles come from the stress less the perfect supercell's, averaged over the defect's own symmetry.", "known_error": "Against measurements, and as a share of their mean size, HSE06 missed the volumes of 12 dopants in Si, Ge, GaAs and diamond by 20% on average, the pressure shifts of 16 levels in Si, Ge, GaAs and InP by 19%, and the traceless dipoles of 6 defects in Si and diamond by 26%, with every clear sign right. Most of those levels' shifts are largely the band's own. No other host was checked, and so no oxide or nitride.", "definitions": "Strain and stress are positive in tension. The conventional cell's a lies along x and its b in the plane of x and y, and tensors are listed as xx, yy, zz, yz, xz and xy. The elastic dipole is minus the formation energy's slope in the strain, with the atoms' chemical potentials fixed. The relaxation volume is that energy's slope in the pressure, where 1 Å³ is 6.24 meV/GPa. It's the crystal's change of volume at a fixed number of sites. An atom's listed neighbours are only its nearest, and may leave out bonds that are over about a tenth longer. Under biaxial strain the crystal is a film on the named plane with a free face, and under uniaxial stress a bar along the named direction with free sides, both by linear elasticity. Slopes are for the printed orientation under each equivalent plane or direction. The series takes at each sign the one that lowers the energy most, as if the defect could turn. The values hold only for the printed form and its copies under the host's symmetry. Any form on an unlike site or along an unlike bond wasn't strained, though it can lie close in energy and have slopes of the other sign.", "notes": ["By the search it can also take the charge +1 and +2, at which it wasn't strained."], "host_crystal": {"space_group": "P3_121", "a_b_c_Å": {"HSE06": [5.066, 5.066, 5.698], "DD-r²SCAN": [4.996, 4.996, 5.633], "r²SCAN": [4.987, 4.987, 5.675]}, "volume_per_atom_Å3": {"HSE06": 14.07, "DD-r²SCAN": 13.53, "r²SCAN": 13.58}, "bulk_modulus_GPa": {"HSE06": 37, "DD-r²SCAN": 39, "r²SCAN": 40}, "elastic_constants_in_HSE06_GPa": {"C11": 62, "C12": 19, "C13": 22, "C14": -3, "C24": 3, "C33": 99, "C44": 37, "C56": -3, "C66": 22}, "band_gap_eV": {"HSE06": 5.51, "DD-r²SCAN": 7.84, "r²SCAN": 4.22}, "gap_under_pressure_meV_per_GPa": {"HSE06": 56.0, "DD-r²SCAN": 51.3, "r²SCAN": 41.7}}, "states": [{"charge": 0, "net_spin_μB": 0, "structure_in_HSE06": {"point_group_within_0.1_Å": "1", "in_words": "One H lies between the sites, with 1 O at 0.97 Å. One Y has 3 O at 2.06 to 2.07 Å and 1 O at 2.30 Å, and lies 0.32 Å from a site of Ge, which in the perfect crystal has 4 neighbours at a mean 1.74 Å. The host's other largest moves are O by 0.51 Å, O by 0.49 Å, O by 0.38 Å and O by 0.36 Å.", "nearest_atoms_Å": ["H -0.63 -1.10 -0.65", "Y 0.67 1.05 0.62", "O -0.62 -0.15 -0.85", "O 2.55 1.21 -0.21", "O -0.21 2.82 1.20", "O 0.39 -0.37 2.09", "O 3.15 1.34 -2.97"]}, "Bader_charges_and_volumes_in_HSE06": "H +0.64 e and 2.0 Å³; Y +2.28 e and 14.7 Å³; the perfect host's Ge +2.60 e and 7.5 Å³; the perfect host's O -1.30 e and 17.3 Å³", "elastic_dipole_eV": {"HSE06": [8.7, 2.7, 5.8, 2.4, -1.8, -3.4], "DD-r²SCAN": [8.2, 2.2, 5.1, 2.4, -2.5, -3.6], "r²SCAN": [7.6, 1.9, 5.0, 2.3, -2.6, -3.2]}, "relaxation_volume_Å3": {"HSE06": 24.5, "DD-r²SCAN": 21.5, "r²SCAN": 19.3}, "slopes_of_the_formation_energy": {"meV_per_%_of_biaxial_strain": {"(0 0 1)": {"HSE06": -87, "DD-r²SCAN": -82, "r²SCAN": -73}}, "meV_per_%_of_strain_under_uniaxial_stress": {"[1 0 0]": {"HSE06": -73, "DD-r²SCAN": -70, "r²SCAN": -62}, "[1 1 0]": {"HSE06": 26, "DD-r²SCAN": 32, "r²SCAN": 31}, "[0 1 0]": {"HSE06": -51, "DD-r²SCAN": -51, "r²SCAN": -42}}}}], "agreement_of_the_methods": "Each of the defect's volumes and slopes has 3 methods. Of the 5 that aren't close to zero, they agree on every sign, and their range is a median 17% of the largest size.", "series_in_HSE06": {"hydrostatic_pressure": {"volume_change_%": [-1.5, 0.0, 1.5], "pressure_GPa": [0.57, 0.0, -0.55], "band_gap_eV": [5.543, 5.513, 5.48], "charge_0": {"change_in_formation_energy_meV": [84, 0, -88], "mean_distance_from_H_to_its_1_nearest_O_Å": [0.976, 0.975, 0.974], "mean_distance_from_Y_to_its_4_nearest_O_Å": [2.12, 2.12, 2.121]}}, "biaxial_strain_on_(0 0 1)": {"strain_%": [-2.0, -1.0, 0.0, 1.0, 2.0], "stress_GPa": [-1.51, -0.73, 0.0, 0.7, 1.36], "volume_change_per_unit_strain": 1.55, "band_gap_eV": [5.557, 5.546, 5.513, 5.474, 5.432], "charge_0": {"change_in_formation_energy_meV": [159, 84, 0, -92, -191], "mean_distance_from_H_to_its_1_nearest_O_Å": [0.978, 0.976, 0.975, 0.973, 0.972], "mean_distance_from_Y_to_its_4_nearest_O_Å": [2.118, 2.119, 2.12, 2.122, 2.123]}}, "uniaxial_stress_along_[1 0 0]_unless_another_is_named": {"strain_%": [-1.0, 0.0, 1.0], "stress_GPa": [-0.52, 0.0, 0.54], "volume_change_per_unit_strain": 0.58, "band_gap_eV": [5.525, 5.513, 5.498], "charge_0": {"direction": ["[1 1 0]", null, "[1 0 0]"], "change_in_formation_energy_meV": [-26, 0, -76], "mean_distance_from_H_to_its_1_nearest_O_Å": [0.976, 0.975, 0.976], "mean_distance_from_Y_to_its_4_nearest_O_Å": [2.121, 2.12, 2.121]}}}, "run_times": ["HSE06 relaxation and search for lower states of the perfect supercell, in the DFT code (126 atoms): 28 s on one H200.", "HSE06 relaxation and search for lower states, in the DFT code (127 atoms): 28 s on one H100.", "HSE06 relaxations and searches for lower states under strain of the perfect supercell, in the DFT code, 4 runs (126 atoms): 38 to 70 s each on one H200.", "HSE06 relaxations and searches for lower states under strain, in the DFT code (127 atoms): 158 s on one H100.", "DD-r²SCAN relaxation and search for lower states of the perfect supercell, in the DFT code (126 atoms): 34 s on one H200.", "DD-r²SCAN relaxation and search for lower states, in the DFT code (127 atoms): 41 s on one H100.", "r²SCAN relaxation and search for lower states of the perfect supercell, in the DFT code (126 atoms): 163 s on 8 vCPUs (AMD EPYC).", "r²SCAN relaxation and search for lower states, in the DFT code (127 atoms): 246 s on 8 vCPUs (AMD EPYC 9755)."]}